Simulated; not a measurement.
{"material": "Pnma Sb₂Se₃(101) on P4/nmm PbClF(001)", "family": "junctions of semiconductors and insulators", "design": {"substrate": "PbClF", "film": "Sb2Se3", "fit": 1}, "method": "One abrupt interface between two stoichiometric slabs in vacuum, at 0 K, with the film strained to the substrate. Indices are on the axes of each space group's standard setting. Each crystal was relaxed beforehand in r²SCAN+rVV10 in VASP. The learned potential PET-MAD ranked its faces and endings, and with D3 chose the arrangement, and but for magnetic metals and some other magnets set the film's thinning and inner displacements and each slab's far face, which DFT holds as they are. r²SCAN+rVV10 in our DFT code (PAW, 480 eV, dipole correction) relaxed up to 6 Å on each side of the interface, and the same atoms of each slab alone, for up to three pairs of endings. The values are those of the pair with the highest work of separation less the cost of its two cuts, which is the potential's less what the bare slabs gain in DFT. Band edges are those of the unstrained bulk crystals in HSE06, plus any spin–orbit shift, lined up by the atoms' potentials in each slab's middle, and followed to the interface along any field there. The spin–orbit shifts of PbClF are HSE06's own, on that build. They're how far the whole zone's edges move, against the mean potential, when the coupling is turned on. The spin–orbit shifts of Sb₂Se₃ are from r²SCAN in VASP.", "check_against_measurements": {"summary": "The valence offsets were compared with published measurements on 103 pairs, whatever face was measured, and the conduction offsets on 40, many of them derived from measured gaps. They were 0.91 and 0.93 eV off (root mean square). Half of the valence offsets were within 0.38 eV, but 19 missed by over 1 eV, and the worst by 3.9 eV. Sorted afterwards, those with a face that is said to be made neutral by a partly filled plane, or with a warning of a field, did no better than predicting no change, and those with a gap of over 6 eV were about 1.2 eV off. The work and the dipole are unchecked. About a fifth of the library was added after this comparison: most of its magnets, ordered alloys and semimetals, every crystal of over 24 atoms, and those with Pr, Nd or a noble gas.", "properties": {"valence offset": {"bar": "missed, with a mean error in a change of 0.92 eV, against a bar of 0.35 and 1.76 for predicting no change", "least_change_taken_as_resolved": "0.95 eV"}, "conduction offset": {"bar": "missed, with a mean error in a change of 0.70 eV, against a bar of 0.35 and 1.42 for predicting no change", "least_change_taken_as_resolved": "0.95 eV"}}}, "warnings": ["Nothing tests how far the two crystals would react in time, or whether this interface could be grown. Other faces, endings or oxygen contents can give very different values."], "caution": "Some of these results are doubtful; see the notes after them.", "substrate": {"formula": "PbClF", "space_group": "P4/nmm", "lattice_lengths_A": [4.088, 4.088, 7.194], "face": "(001)", "cells_in_the_ending": 1, "outer_planes_before_relaxing": "Cl, Pb at 1.0 Å, F₂ at 2.5 Å", "on_the_relaxed_bare_face": "each element's outermost atom lies at a depth of 0.0 Å for Cl, 1.1 Å for Pb and 2.6 Å for F", "hse06_gap_eV": 4.19, "r2scan_rvv10_gap_without_spin_orbit_coupling_eV": 3.88, "spin_orbit_coupling_included": true, "bare_ionisation_energy_eV": 8.15, "bare_electron_affinity_eV": 3.96}, "film": {"formula": "Sb2Se3", "space_group": "Pnma", "lattice_lengths_A": [11.993, 3.991, 11.636], "face": "(101)", "cells_in_the_ending": 1, "outer_planes_before_relaxing": "Se, Se at 1.4 Å, Sb at 1.8 Å, SbSe at 2.2 Å", "on_the_relaxed_bare_face": "each element's outermost atom lies at a depth of 0.0 Å for Se and 1.6 Å for Sb", "note": "The lattice lengths are the unstrained crystal's, and the bare levels the strained film's.", "hse06_gap_eV": 1.34, "r2scan_rvv10_gap_without_spin_orbit_coupling_eV": 1.12, "spin_orbit_coupling_included": true, "bare_ionisation_energy_eV": 5.92, "bare_electron_affinity_eV": 4.58}, "fit": "1 cell of Sb₂Se₃(101) on 4 of PbClF(001), with [010] along [100], in 66.8 Å² and 132 atoms; the film is strained by +2.4% and −2.1% in the plane and −0.2% along its normal", "values": {"valence_offset_eV": 1.96, "conduction_offset_eV": -0.88, "work_of_separation_J_per_m2": 0.24, "shortest_distance_across_A": 3.29, "interface_dipole_eV": -0.26, "alignment": "straddling (type I), with the lower conduction edge in Sb₂Se₃ and the higher valence edge in Sb₂Se₃"}, "standard_errors": {}, "definitions": {"valence_offset_eV": "The film's valence edge less the substrate's.", "conduction_offset_eV": "The film's conduction edge less the substrate's.", "work_of_separation_J_per_m2": "The energy to part the interface into two relaxed slabs, with the film still strained.", "shortest_distance_across_A": "The shortest distance between an atom of the substrate and one of the film.", "interface_dipole_eV": "How far joining raises the film's levels against the substrate's, from where a common vacuum level puts them."}, "search": ["the learned potential PET-MAD, with D3's dispersion, relaxed 32 placings, and has a work of separation of 0.22 J/m² for this one", "PbClF ends, before relaxing and in one cell of its face, in Cl, Pb at 1.0 Å, F₂ at 2.5 Å", "Sb₂Se₃ ends, before relaxing and in one cell of its face, in Se, Se at 1.4 Å, Sb at 1.8 Å, SbSe at 2.2 Å"], "other_endings": [], "bonding": "shortest distance across 3.29 Å (Sb–Cl, the film's atom first); contacts within 1.17 times their covalent radii and 0.7 Å of both atoms' shortest: none", "structure": {"cell_A": [[4.088, 0.0, 0.0], [0.0, 16.35, 0.0], [0.0, 0.0, 60.48]], "symbols": "Cl Pb F F Pb Cl Cl Pb F F Pb Cl Cl Pb F F Pb Cl Cl Pb F F Pb Cl Cl Pb F F Pb Cl Cl Pb F F Pb Cl Cl Pb F F Pb Cl Cl Pb F F Pb Cl Cl Pb F F Pb Cl Cl Pb F F Pb Cl Cl Pb F F Pb Cl Cl Pb F F Pb Cl Se Se Sb Se Sb Sb Se Sb Se Se Se Se Sb Se Sb Sb Se Sb Se Se Se Se Sb Se Sb Sb Se Sb Se Se Se Se Sb Se Sb Sb Se Sb Se Se Se Se Sb Se Sb Sb Se Sb Se Se Se Se Sb Se Sb Sb Se Sb Se Se", "substrate_atoms": 72, "positions_from_the_learned_potential_A": [[2.05, 0.0, 6.95], [4.08, 2.04, 8.03], [0.0, 0.01, 9.53], [2.05, 2.05, 9.53], [2.04, 0.0, 11.01], [0.0, 2.04, 12.08], [2.04, 0.0, 14.22], [0.0, 2.04, 15.26], [0.0, 0.0, 16.75], [2.04, 2.04, 16.75], [2.04, 0.0, 18.23], [0.0, 2.04, 19.27], [2.04, 0.0, 21.41], [0.01, 2.05, 22.51], [4.07, 16.31, 23.92], [2.07, 2.06, 23.94], [2.02, 16.32, 25.44], [0.04, 1.97, 26.31], [2.05, 4.09, 6.95], [4.08, 6.12, 8.03], [0.0, 4.09, 9.53], [2.05, 6.14, 9.53], [2.04, 4.09, 11.01], [0.0, 6.13, 12.08], [2.04, 4.09, 14.22], [0.0, 6.13, 15.26], [0.0, 4.09, 16.75], [2.04, 6.13, 16.75], [2.04, 4.09, 18.23], [0.0, 6.13, 19.27], [2.04, 4.09, 21.41], [0.02, 6.11, 22.46], [0.02, 4.13, 23.99], [2.08, 6.15, 23.96], [2.16, 4.1, 25.53], [0.08, 6.25, 26.53], [2.05, 8.18, 6.95], [4.08, 10.21, 8.03], [0.0, 8.18, 9.53], [2.05, 10.22, 9.53], [2.04, 8.18, 11.01], [0.0, 10.22, 12.08], [2.04, 8.18, 14.22], [0.0, 10.22, 15.26], [0.0, 8.18, 16.75], [2.04, 10.22, 16.75], [2.04, 8.18, 18.23], [0.0, 10.22, 19.27], [2.04, 8.18, 21.41], [4.06, 10.24, 22.48], [0.01, 8.19, 23.94], [2.02, 10.24, 23.97], [2.05, 8.17, 25.4], [4.04, 10.2, 26.6], [2.05, 12.27, 6.95], [4.08, 14.3, 8.03], [0.0, 12.27, 9.53], [2.05, 14.31, 9.53], [2.04, 12.26, 11.01], [0.0, 14.31, 12.08], [2.04, 12.26, 14.22], [0.0, 14.31, 15.26], [0.0, 12.26, 16.75], [2.04, 14.31, 16.75], [2.04, 12.26, 18.23], [0.0, 14.31, 19.27], [2.04, 12.26, 21.41], [4.05, 14.29, 22.48], [4.05, 12.24, 24.0], [2.0, 14.26, 23.96], [1.96, 12.28, 25.53], [3.96, 14.3, 26.5], [1.26, 13.85, 53.53], [3.3, 0.62, 52.32], [3.3, 14.35, 51.91], [3.29, 4.07, 51.95], [1.25, 5.72, 51.48], [1.25, 1.35, 50.53], [3.3, 8.1, 50.49], [1.24, 10.18, 49.89], [1.26, 15.33, 49.52], [3.29, 11.95, 49.15], [1.25, 5.28, 48.9], [3.3, 1.97, 48.33], [3.28, 7.1, 48.12], [1.25, 9.19, 47.5], [3.3, 15.87, 47.48], [3.3, 11.46, 46.51], [1.25, 13.2, 46.35], [1.25, 2.8, 46.02], [1.26, 0.16, 45.66], [1.25, 5.94, 45.41], [3.3, 2.86, 44.26], [3.3, 8.63, 44.01], [3.3, 5.98, 43.65], [3.3, 11.96, 43.32], [1.26, 13.7, 43.16], [1.25, 9.28, 42.2], [3.3, 15.97, 42.18], [1.25, 1.73, 41.58], [1.25, 6.86, 41.28], [3.3, 3.49, 40.82], [1.26, 13.24, 40.52], [3.3, 9.86, 40.06], [3.3, 15.01, 39.76], [1.25, 0.76, 39.17], [3.3, 7.45, 39.14], [3.3, 3.03, 38.18], [1.25, 4.77, 38.02], [1.25, 10.73, 37.69], [1.26, 8.08, 37.33], [1.25, 13.87, 37.08], [3.3, 10.79, 35.93], [3.3, 0.21, 35.67], [3.3, 13.91, 35.31], [3.3, 3.53, 34.99], [1.26, 5.28, 34.83], [1.25, 0.85, 33.86], [3.43, 7.66, 33.73], [1.39, 9.72, 33.11], [1.26, 14.81, 32.84], [3.46, 11.56, 32.34], [1.36, 4.92, 32.17], [3.21, 1.45, 31.88], [3.42, 6.65, 31.32], [1.41, 8.71, 30.71], [3.03, 15.5, 30.67], [3.55, 11.05, 29.76], [1.54, 12.71, 29.2], [1.16, 2.71, 29.99], [1.25, 0.17, 28.94], [3.08, 4.02, 28.8]], "relaxed_positions_A": [[2.05, 0.0, 6.95], [4.08, 2.04, 8.03], [0.0, 0.01, 9.53], [2.05, 2.05, 9.53], [2.04, 0.0, 11.01], [0.0, 2.04, 12.08], [2.04, 0.0, 14.22], [0.0, 2.04, 15.26], [0.0, 0.0, 16.75], [2.04, 2.04, 16.75], [2.04, 0.0, 18.23], [0.0, 2.04, 19.27], [2.04, 0.0, 21.41], [0.02, 2.05, 22.48], [4.07, 16.31, 23.89], [2.07, 2.06, 23.92], [2.03, 16.33, 25.38], [0.04, 1.97, 26.29], [2.05, 4.09, 6.95], [4.08, 6.12, 8.03], [0.0, 4.09, 9.53], [2.05, 6.14, 9.53], [2.04, 4.09, 11.01], [0.0, 6.13, 12.08], [2.04, 4.09, 14.22], [0.0, 6.13, 15.26], [0.0, 4.09, 16.75], [2.04, 6.13, 16.75], [2.04, 4.09, 18.23], [0.0, 6.13, 19.27], [2.04, 4.09, 21.41], [0.02, 6.13, 22.45], [0.03, 4.13, 23.96], [2.08, 6.16, 23.95], [2.14, 4.1, 25.44], [0.09, 6.26, 26.49], [2.05, 8.18, 6.95], [4.08, 10.21, 8.03], [0.0, 8.18, 9.53], [2.05, 10.22, 9.53], [2.04, 8.18, 11.01], [0.0, 10.22, 12.08], [2.04, 8.18, 14.22], [0.0, 10.22, 15.26], [0.0, 8.18, 16.75], [2.04, 10.22, 16.75], [2.04, 8.18, 18.23], [0.0, 10.22, 19.27], [2.04, 8.18, 21.41], [4.08, 10.24, 22.46], [0.02, 8.2, 23.93], [2.03, 10.24, 23.95], [2.06, 8.17, 25.37], [4.05, 10.22, 26.59], [2.05, 12.27, 6.95], [4.08, 14.3, 8.03], [0.0, 12.27, 9.53], [2.05, 14.31, 9.53], [2.04, 12.26, 11.01], [0.0, 14.31, 12.08], [2.04, 12.26, 14.22], [0.0, 14.31, 15.26], [0.0, 12.26, 16.75], [2.04, 14.31, 16.75], [2.04, 12.26, 18.23], [0.0, 14.31, 19.27], [2.04, 12.26, 21.41], [4.07, 14.29, 22.45], [4.05, 12.25, 23.97], [2.01, 14.27, 23.93], [1.98, 12.28, 25.45], [3.98, 14.3, 26.47], [1.27, 13.85, 53.54], [3.31, 0.61, 52.33], [3.31, 14.35, 51.92], [3.3, 4.07, 51.97], [1.26, 5.72, 51.49], [1.26, 1.35, 50.54], [3.3, 8.09, 50.51], [1.25, 10.18, 49.9], [1.27, 15.33, 49.53], [3.3, 11.95, 49.16], [1.26, 5.28, 48.91], [3.31, 1.97, 48.35], [3.29, 7.1, 48.13], [1.26, 9.18, 47.51], [3.31, 15.87, 47.49], [3.31, 11.46, 46.52], [1.26, 13.2, 46.36], [1.26, 2.8, 46.04], [1.26, 0.16, 45.67], [1.26, 5.94, 45.42], [3.31, 2.86, 44.27], [3.31, 8.63, 44.02], [3.31, 5.98, 43.66], [3.31, 11.96, 43.33], [1.26, 13.7, 43.18], [1.26, 9.28, 42.21], [3.31, 15.97, 42.19], [1.26, 1.73, 41.6], [1.26, 6.86, 41.29], [3.31, 3.49, 40.83], [1.27, 13.24, 40.54], [3.3, 9.86, 40.07], [3.3, 15.01, 39.78], [1.26, 0.76, 39.18], [3.31, 7.45, 39.16], [3.31, 3.03, 38.19], [1.26, 4.77, 38.03], [1.26, 10.73, 37.7], [1.26, 8.08, 37.34], [1.26, 13.87, 37.09], [3.31, 10.79, 35.94], [3.31, 0.21, 35.69], [3.31, 13.91, 35.33], [3.31, 3.53, 35.0], [1.26, 5.28, 34.84], [1.26, 0.85, 33.88], [3.41, 7.63, 33.75], [1.37, 9.69, 33.1], [1.25, 14.82, 32.86], [3.44, 11.53, 32.33], [1.35, 4.85, 32.21], [3.21, 1.48, 31.89], [3.38, 6.6, 31.35], [1.38, 8.66, 30.72], [3.08, 15.53, 30.68], [3.52, 11.07, 29.72], [1.49, 12.74, 29.23], [1.16, 2.72, 29.95], [1.25, 0.15, 28.96], [3.08, 4.04, 28.78]], "largest_force_eV_per_A": 0.051}, "notes_on_the_results": {"warnings": ["The joined cell has rearranged, moving an atom of Se in Sb₂Se₃ by 2.1 Å, and another search could end elsewhere.", "The comparison with measurements had no search of the whole zone, and took every spin–orbit shift from r²SCAN, so it doesn't test how the edges of PbClF are found here."]}, "run_times": ["structure search with the learned potential PET-MAD and D3 (132 atoms): 363 s on 16 vCPUs (AMD EPYC).", "r²SCAN+rVV10 potentials and edges of a bulk crystal in our DFT code, 2 runs (6 to 20 atoms): 6 to 27 s each on 16 vCPUs (AMD EPYC).", "HSE06 band edges of a bulk crystal in our DFT code, 2 runs (6 to 20 atoms): 7 to 43 s each on 16 vCPUs (AMD EPYC).", "r²SCAN+rVV10 relaxation of a slab in our DFT code, 3 runs (60 to 132 atoms): 94 to 1,780 s each on 16 vCPUs (Intel Xeon).", "r²SCAN+rVV10 single point of a slab in our DFT code, 3 runs (60 to 132 atoms): 52 to 344 s each on 16 vCPUs (Intel Xeon).", "HSE06 band edges of PbClF, at listed points and over the zone, in our DFT code (6 atoms): 9 s on 16 vCPUs (AMD EPYC).", "HSE06 band edges of PbClF over the zone, without and with spin–orbit coupling, each started from r²SCAN, in our DFT code (6 atoms): 44 s on 16 vCPUs (Intel Xeon).", "HSE06 band edges of Sb₂Se₃, at listed points and over the zone, in our DFT code (20 atoms): 54 s on 16 vCPUs (Intel Xeon)."]}